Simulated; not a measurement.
{"formula": "FrF5", "space_group": "C2/c", "property": "Bader charges", "method": {"name": "r²SCAN, with Bader's analysis of the density", "program": "our DFT code", "known_error": "In our tests on over 100 crystals, our DFT code's and VASP's mean charges of an element differed by 0.01 e in the median, and by about 0.3 e at most, in perchlorates, where our DFT code's match a calculation with all the electrons."}, "notes": ["Sites are numbered by element in the order of the structure's list, and are given only where an element's atoms differ by 0.05 e or more.", "A Bader charge is not an oxidation state: in a salt it's usually smaller, and in an alloy it also counts how the atoms share the space.", "Our own script averages the atoms' charges, and gives any maximum of the density on a bond between two like atoms of a non-metal or metalloid to those atoms.", "The values leave out spin–orbit coupling.", "The remaining notes are on the crystal's structure and ground state.", "Nearly all the compounds of Fr from which the hull is built are copies of like elements' compounds, so a missing competing phase is likelier than usual.", "The gap of a halide in r²SCAN is typically 25 to 35% too narrow, by our tests.", "With spin–orbit coupling a gap in r²SCAN is usually too narrow, so it needn't be nearer the real one than the gap without."], "caution": "The crystal's structure or ground state is in some doubt; see the notes after the results.", "values": {"mean_charges_e": {"Fr": 0.96, "F": -0.19}, "charges_of_unlike_sites_e": {"F1": -0.61, "F2": -0.15, "F3": -0.03}, "mean_basin_volumes_Å3": {"Fr": 38.6, "F": 14.4}}, "structure": {"cell": {"a": 5.956, "b": 6.67, "c": 11.766, "beta": 108.76}, "sites": [["Fr", "4e", 0, 0.0617, 0.25], ["F", "4e", 0, 0.6097, 0.25], ["F", "8f", 0.1857, 0.2892, 0.9343], ["F", "8f", 0.2269, 0.3487, 0.4766]], "relaxed_in": "r²SCAN", "starting_structure": "a guess, made by putting other elements into another crystal's structure, with its cell estimated from like compounds, by learned potentials and a fit to DFT's volumes"}, "ground_state": {"method": "r²SCAN", "program": "our DFT code", "energy_above_hull_meV_per_atom": 44, "magnetic_order": "none"}, "notes_on_the_results": {"notes": ["The remaining notes are on the crystal's structure and ground state.", "Started from a learned potential's guess instead, DFT relaxes the crystal into another form, with space group I4/mmm and 18.11 Å³ per atom, which is 22 meV per atom lower, and which the energy above the hull doesn't count."]}, "run_times": {"this_property": ["Our DFT code, r²SCAN single point with Bader charges (12 atoms, 196 k-points): 32 s on 4 vCPUs (Intel Xeon)."]}}